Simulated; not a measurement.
{"property": "the segregation of a surface solute to a step, and its effect on the step's energy", "crystal": "fcc Ni", "terrace": "(111)", "step": "the A step (close-packed, with a square microfacet)", "guest": "Au", "series": ["Solutes at the A step (close-packed, with a square microfacet) on Ni(111), by the guest", "Au as a solute at steps, by the surface and its step"], "method": "Plane-wave PAW DFT in VASP 6.6.1, in r²SCAN+rVV10, PBEsol and RPBE, with the datasets Ni and Au (made for PBE), a cutoff of 400 eV and 0.3 eV of first-order Methfessel–Paxton smearing, from which the energies are extrapolated to none. In rVV10, b is 11.95. PBEsol relaxed the atoms, keeping their symmetry, until no force passed 0.018 eV/Å, with rough real-space projectors and 8 k-points in the whole zone. Each method's energy is a single point on that structure, stretched to the method's own bulk lattice, on 21 k-points in PBEsol and as dense a mesh in the others. The host began ferromagnetic, with collinear spins. The guest began with no moment. The guest's moment is that within its PAW sphere, and is positive along the magnetisation. There is no spin–orbit, zero-point or thermal term. No reconstruction was tried, though some real faces and edges have one. The slab is a (557) vicinal face of 84 atoms, about 5 layers thick with its lowest 42 atoms held, whose terraces are 12.0 Å wide. It has one guest in each 7.3 Å along the steps. All sites share that cell and k-mesh, and the single points have a dipole correction.", "definitions": "The guest took the place of one Ni atom in the top layer: in the terrace's middle, in the step's edge, or in its foot, which is the lower terrace's first bare row. It was also added against the step, where the next row would begin, and in each sort of hollow in the terrace's middle. Those slabs have one more Ni atom, which is counted at the bulk metal's energy, as if it came from a kink. Deeper sites, kinks and pairs of guests weren't tried, and any of them may lie lower. The binding is the lowest energy in the terrace's middle less the lowest at the step, so a positive one means that the guest gathers at steps. The ratio of occupancies is the Boltzmann factor of that alone, for dilute guests in equilibrium. The change in the step's energy is for moving one guest from the terraces to each 7.3 Å of step. Distances are PBEsol's, with the edge and the terrace's plane taken at the unrelaxed sites, and neighbours' coordinates are along the step, across it towards the lower terrace, and up from the terrace. A change in the work function is from the clean slab's, is converged only to about 0.04 eV, and is left out where a run's density hadn't settled enough for that.", "known_errors": "This method missed our check against 30 observations of whether a guest gathers at steps, which asked it to beat always guessing steps. The sign of r²SCAN+rVV10's binding was right in 27 of the 29 that it was run on, and PBEsol's and RPBE's in 28 of 30, exactly as many as by that guess. Every wrong sign was that of a binding within about 0.06 eV of zero, and r²SCAN+rVV10's for Fe in Pt compared unlike magnetic states. The test is weak: only two of the observed guests stay on terraces, several were seen as rows and not as single atoms, and it doesn't test the binding's size. Those counts are for our usual k-mesh. On a denser one, r²SCAN+rVV10's binding of S on Cu(100) goes from just under zero to 0.02 eV, which makes that sign wrong too. The cell's size is the largest numerical error that we found. In PBEsol tests of guests on Cu, Mo and Ru, terraces about 1.5 times as wide moved the binding by 0.01 to 0.12 eV, which is 5 to 40% of those over 0.1 eV. From five to seven layers, that of Cu in Mo ranged from 0.30 to 0.35 eV. From five to eight, that of In in Cu fell from 0.13 to 0.09 eV, though on a denser k-mesh only from 0.11 to 0.10. Denser meshes moved four guests' bindings by at most 0.02 eV (17%), but that of S on a thinner slab of Cu(100) from 0.03 to 0.06 eV. For 40 guests on Cu and Ag that we chose for their sensitivity to the mesh, one 1.4 times as dense each way as our usual one moved the bindings by a median of 0.03 eV and by at most 0.05 eV, and those over 0.1 eV by 4 to 30%. On Al, a mesh 1.7 times as dense each way as our usual one moved them by up to 0.05 eV, which took that of Ag from 0.25 to 0.20 eV (20%). Relaxing in each method moved those of In and O on Cu, which have no spin, by under 0.01 eV (5%). In r²SCAN+rVV10 it lowered that of Mo in Cu, whose moment differs between methods, by 0.03 eV (19%). Randomly moved starts found no lower site in four cases.", "binding_to_the_step_eV": {"r²SCAN+rVV10": 0.28, "PBEsol": 0.2, "RPBE": 0.24}, "agreement": "The methods agree on its sign, and their range is 31% of their mean.", "energies_relative_to_that_in_the_terrace_eV": {"in the edge": {"r²SCAN+rVV10": -0.28, "PBEsol": -0.2, "RPBE": -0.24}, "in the foot": {"r²SCAN+rVV10": 0.19, "PBEsol": 0.22, "RPBE": 0.22}, "added against the step": {"r²SCAN+rVV10": -0.12, "PBEsol": 0.02, "RPBE": -0.13}, "added on the terrace": {"r²SCAN+rVV10": 0.57, "PBEsol": 0.78, "RPBE": 0.37}}, "lowest_at_the_step": {"r²SCAN+rVV10": "in the edge", "PBEsol": "in the edge", "RPBE": "in the edge"}, "check_of_the_k_mesh": "On the relaxations' mesh, which is about 1.5 times as coarse each way, PBEsol's binding changes by -6 meV (3%), and its energies relative to the terrace by up to 10 meV. The values' own mesh usually errs by much less.", "log10_of_the_ratio_of_the_best_step_site's_occupancy_to_the_best_terrace_site's": {"25 °C": {"r²SCAN+rVV10": 4.7, "PBEsol": 3.4, "RPBE": 4.0}, "200 °C": {"r²SCAN+rVV10": 2.9, "PBEsol": 2.2, "RPBE": 2.5}, "400 °C": {"r²SCAN+rVV10": 2.1, "PBEsol": 1.5, "RPBE": 1.8}}, "change_in_the_step's_energy_at_this_coverage_meV_per_ang": {"r²SCAN+rVV10": -37, "PBEsol": -28, "RPBE": -31}, "clean_step_energy_from_thicker_slabs_meV_per_ang": {"r²SCAN+rVV10": 192, "PBEsol": 181, "RPBE": 143}, "sites": [{"site": 1, "place": "in the terrace", "nearest_atoms": "6 Ni of the terrace at 2.52 to 2.53 Å and 3 Ni beneath the surface at 2.70 to 2.71 Å", "above_the_terrace's_plane_ang": 0.32, "energy_relative_to_that_in_the_terrace_eV": {"r²SCAN+rVV10": 0.0, "PBEsol": 0.0, "RPBE": 0.0}, "moment_muB": {"r²SCAN+rVV10": 0.0, "PBEsol": 0.0, "RPBE": 0.0}, "neighbours_from_the_guest_ang": ["Ni 2.50 0.00 -0.33", "Ni -2.50 0.00 -0.33", "Ni -1.26 2.17 -0.34", "Ni 1.26 2.17 -0.34", "Ni -1.25 -2.18 -0.33", "Ni 1.25 -2.18 -0.33", "Ni -1.22 -0.72 -2.30", "Ni 1.22 -0.72 -2.30", "Ni 0.00 1.41 -2.31"]}, {"site": 2, "place": "in the edge", "nearest_atoms": "2 Ni of the edge at 2.52 Å, 1 Ni of the foot at 2.56 Å, 2 Ni of the terrace at 2.59 Å and 2 Ni beneath the surface at 2.62 Å", "beyond_the_edge_ang": 0.09, "above_the_edge_ang": 0.17, "energy_relative_to_that_in_the_terrace_eV": {"r²SCAN+rVV10": -0.28, "PBEsol": -0.2, "RPBE": -0.24}, "moment_muB": {"r²SCAN+rVV10": 0.0, "PBEsol": 0.0, "RPBE": 0.0}, "neighbours_from_the_guest_ang": ["Ni 2.51 -0.19 -0.25", "Ni -2.51 -0.19 -0.25", "Ni 0.00 1.38 -2.16", "Ni 1.24 -2.26 -0.20", "Ni -1.24 -2.26 -0.20", "Ni 1.22 -0.78 -2.18", "Ni -1.22 -0.78 -2.18"]}, {"site": 3, "place": "in the foot", "nearest_atoms": "1 Ni of the edge at 2.46 Å, 2 Ni of the terrace at 2.49 Å, 2 Ni of the foot at 2.52 Å and 5 Ni beneath the surface at 2.59 to 2.78 Å", "beyond_the_edge_ang": 1.52, "above_the_edge_ang": -1.63, "energy_relative_to_that_in_the_terrace_eV": {"r²SCAN+rVV10": 0.19, "PBEsol": 0.22, "RPBE": 0.22}, "change_in_the_work_function_eV": {"PBEsol": 0.02}, "moment_muB": {"r²SCAN+rVV10": 0.0, "PBEsol": 0.0, "RPBE": 0.0}, "neighbours_from_the_guest_ang": ["Ni 0.00 -1.78 1.69", "Ni 1.27 2.11 -0.39", "Ni -1.27 2.11 -0.39", "Ni 2.50 -0.07 -0.33", "Ni -2.50 -0.07 -0.33", "Ni 1.23 -2.25 -0.38", "Ni -1.23 -2.25 -0.38", "Ni 0.00 1.31 -2.35", "Ni 1.23 -0.81 -2.36", "Ni -1.23 -0.81 -2.36"]}, {"site": 4, "place": "added against the step", "nearest_atoms": "2 Ni of the foot at 2.55 Å, 1 Ni of the terrace at 2.55 Å and 2 Ni of the edge at 2.56 Å", "beyond_the_edge_ang": 2.15, "above_the_edge_ang": 0.11, "energy_relative_to_that_in_the_terrace_eV": {"r²SCAN+rVV10": -0.12, "PBEsol": 0.02, "RPBE": -0.13}, "change_in_the_work_function_eV": {"PBEsol": -0.02}, "moment_muB": {"r²SCAN+rVV10": 0.0, "PBEsol": 0.0, "RPBE": 0.0}, "neighbours_from_the_guest_ang": ["Ni 1.26 -0.71 -2.10", "Ni -1.26 -0.71 -2.10", "Ni 0.00 1.43 -2.12", "Ni 1.24 -2.24 -0.16", "Ni -1.24 -2.24 -0.16"]}, {"site": 5, "place": "added on the terrace, in an fcc hollow", "nearest_atoms": "3 Ni of the terrace at 2.49 Å", "above_the_terrace's_plane_ang": 1.99, "energy_relative_to_that_in_the_terrace_eV": {"r²SCAN+rVV10": 0.57, "PBEsol": 0.78, "RPBE": 0.37}, "moment_muB": {"r²SCAN+rVV10": 0.1, "PBEsol": 0.1, "RPBE": 0.1}, "neighbours_from_the_guest_ang": ["Ni -1.26 -0.73 -2.02", "Ni 1.26 -0.73 -2.02", "Ni 0.00 1.44 -2.03"]}, {"site": 6, "place": "added on the terrace, in an hcp hollow", "nearest_atoms": "3 Ni of the terrace at 2.49 Å", "above_the_terrace's_plane_ang": 2.01, "energy_above_this_place's_lowest_in_the_relaxations_eV": {"PBEsol": 0.04}, "moment_muB": {"PBEsol": 0.1}}], "clean_slab_in_PBEsol": {"work_function_eV": 5.05, "atom_of_the_terrace": {"neighbours_within_2.9_ang": 9, "filled_d_states'_centre_relative_to_the_Fermi_level_eV": -1.8}, "atom_of_the_foot": {"neighbours_within_2.9_ang": 10, "filled_d_states'_centre_relative_to_the_Fermi_level_eV": -1.86}, "atom_of_the_edge": {"neighbours_within_2.9_ang": 7, "filled_d_states'_centre_relative_to_the_Fermi_level_eV": -1.66}}, "bulk_lattices_ang": {"r²SCAN+rVV10": {"a": 3.47}, "PBEsol": {"a": 3.462}, "RPBE": {"a": 3.554}}, "bulk_moments_muB": {"r²SCAN+rVV10": 0.73, "PBEsol": 0.63, "RPBE": 0.66}, "run_times": ["r²SCAN+rVV10 fit of a bulk lattice, in VASP (1 atoms): 470 s on 16 vCPUs (AMD EPYC).", "PBEsol fit of a bulk lattice, in VASP (1 atoms): 123 s on 16 vCPUs (AMD EPYC).", "RPBE fit of a bulk lattice, in VASP (1 atoms): 62 s on 16 vCPUs (Intel Xeon).", "PBEsol relaxation of a slab, in VASP (28 atoms): 1,641 s on 16 vCPUs (AMD EPYC).", "PBEsol relaxation of a slab, in VASP, 6 runs (84 to 85 atoms): 1,750 to 3,559 s each on 32 vCPUs (AMD EPYC, Intel Xeon).", "PBEsol single point of a slab, in VASP, 6 runs (84 to 85 atoms): 3,442 to 5,092 s each on 32 vCPUs (AMD EPYC, Intel Xeon).", "r²SCAN+rVV10 single point of a slab, in VASP, 5 runs (84 to 85 atoms): 4,226 to 8,531 s each on 32 vCPUs (AMD EPYC, Intel Xeon).", "RPBE single point of a slab, in VASP, 5 runs (84 to 85 atoms): 2,320 to 6,570 s each on 32 vCPUs (AMD EPYC, Intel Xeon)."]}